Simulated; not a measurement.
{"property": "how strain changes a point defect's energies", "host": "rhombohedral LaAlO3", "formula": "LaAlO3", "defect": "Hf on a site of Al paired with a vacancy of La", "symbol": "Hf_Al–v_La", "method": "Plane-wave PAW DFT, in a supercell of 160 sites with one k-point away from Γ, Gaussian smearing of 0.01 eV and no symmetry, at 0 K and without vibrations, dispersion or spin–orbit coupling. Each charge starts from its own lowest site, structure and spin, which a search of many sites, rebonded shapes and random moves had found in r²SCAN and HSE06, without strain and with an older build. HSE06 relaxed the atoms to 0.005 eV/Å without strain, and to 0.01 at each strain of the series. DD-r²SCAN, r²SCAN and HSEsol each moved the atoms again, without strain. Each method has its own lattice and elastic constants, and its cutoff's middle is 510 eV in HSE06, 570 eV in DD-r²SCAN, 570 eV in r²SCAN and 570 eV in HSEsol. DD-r²SCAN is a dielectric-dependent global hybrid on r²SCAN, whose 22.6% of exact exchange is the inverse of r²SCAN's optical permittivity. Each relaxed cell was searched for lower electronic states, with an open shell's net spin held. A strained one starts from the unstrained structure and magnetic order, so another form may come lower under strain. Dipoles come from the stress less the perfect supercell's, averaged over the defect's own symmetry. Charged formation energies have Kumagai and Oba's correction, with r²SCAN's static permittivity and its slope in the strain. Their dipoles take the band edge's own slope, in place of the program's estimated offset.", "known_error": "Against measurements, and as a share of their mean size, HSE06 missed the volumes of 12 dopants in Si, Ge, GaAs and diamond by 20% on average, the pressure shifts of 16 levels in Si, Ge, GaAs and InP by 19%, and the traceless dipoles of 6 defects in Si and diamond by 26%, with every clear sign right. Most of those levels' shifts are largely the band's own. No other host was checked, and so no oxide or nitride.", "definitions": "Strain and stress are positive in tension. The conventional cell's a lies along x and its b in the plane of x and y, and tensors are listed as xx, yy, zz, yz, xz and xy. The elastic dipole is minus the formation energy's slope in the strain, with the atoms' chemical potentials fixed. The relaxation volume is that energy's slope in the pressure, where 1 Å³ is 6.24 meV/GPa. It's the crystal's change of volume at a fixed number of sites. An atom's listed neighbours are only its nearest, and may leave out bonds that are over about a tenth longer. So these volumes and the series leave out the new site that a vacancy's atom may take elsewhere, which its formation volume and enthalpy would include. A charged defect's values depend on where its electrons go, and have the Fermi level tied to the valence band's top unless they name the conduction band. Where a strain splits either edge, dipoles and slopes take its mean, while the series takes the highest valence state and the lowest conduction one. Under biaxial strain the crystal is a film on the named plane with a free face, and under uniaxial stress a bar along the named direction with free sides, both by linear elasticity. Slopes are for the printed orientation under each equivalent plane or direction. The series takes at each sign the one that lowers the energy most, as if the defect could turn. Each charge is oriented and turned by itself, so the difference of two charges' printed slopes needn't be a level's. The values hold only for the printed form and its copies under the host's symmetry. Any form on an unlike site or along an unlike bond wasn't strained, though it can lie close in energy and have slopes of the other sign.", "notes": ["This host's stress is far from linear in a strain of 1%, so its elastic constants, and the volumes and slopes that rest on them, are rough.", "By the search it can also take the charge 0 and +2, at which it wasn't strained.", "All the methods share a supercell and k-point that needn't have the host's symmetry. Where an unpaired electron has nearly equal orbitals to choose from, that can pick one or turn the dipole.", "r²SCAN has no value for the charge -1, since its spin was shared out differently.", "At a uniaxial strain of +1% in HSE06, the charge -1 may have changed its form, as its energy is 16 meV higher than the stresses account for.", "The series has no value for the charge -1 at a biaxial strain of -2%, since the whole supercell distorted, so the strained host may not be stable around it.", "The series has no value for the charge -2 at a biaxial strain of -2% and a biaxial strain of -1%, since the whole supercell distorted, so the strained host may not be stable around it."], "host_crystal": {"space_group": "R-3c", "a_b_c_Å": {"HSE06": [5.359, 5.359, 13.07], "DD-r²SCAN": [5.341, 5.341, 13.046], "r²SCAN": [5.369, 5.369, 13.111], "HSEsol": [5.32, 5.32, 12.979]}, "volume_per_atom_Å3": {"HSE06": 10.83, "DD-r²SCAN": 10.74, "r²SCAN": 10.91, "HSEsol": 10.6}, "bulk_modulus_GPa": {"HSE06": 200, "DD-r²SCAN": 211, "r²SCAN": 200, "HSEsol": 211}, "elastic_constants_in_HSE06_GPa": {"C11": 333, "C12": 166, "C13": 95, "C14": 47, "C24": -47, "C33": 425, "C44": 115, "C56": 47, "C66": 83}, "band_gap_eV": {"HSE06": 5.46, "DD-r²SCAN": 6.22, "r²SCAN": 4.39, "HSEsol": 5.35}, "gap_under_pressure_meV_per_GPa": {"HSE06": -9.1, "DD-r²SCAN": -8.3, "r²SCAN": -5.9, "HSEsol": -11.1}, "dipole_to_add_per_unit_charge_for_the_conduction_band_in_HSE06_eV": [-3.9, -3.9, 2.6, 0.0, 0.0, 0.0]}, "states": [{"charge": -1, "net_spin_μB": 1, "structure_in_HSE06": {"point_group_within_0.04_Å": "1", "in_words": "One Hf has 6 O at 1.97 to 2.06 Å, and lies on a site of Al, which in the perfect crystal has 6 neighbours at a mean 1.90 Å. A site of La, which in the perfect crystal has 12 neighbours at a mean 2.68 Å, is empty, with 1 O at 2.47 Å and 11 O at 2.68 to 2.96 Å from its middle. The largest moments, in μB, are 0.74 on O.", "nearest_atoms_Å": ["Hf 1.30 -0.75 -0.53", "O 1.38 0.92 0.51", "O -0.14 -0.27 -1.82", "O 0.16 -1.81 0.72", "O 2.62 0.14 -1.82", "O 1.57 -2.49 -1.59", "O 2.95 -1.37 0.54", "O -2.52 -1.40 0.51", "O -2.62 3.11 0.57", "O -1.17 2.33 -1.71", "O 0.03 1.65 2.78", "O -2.77 1.41 2.79", "O -4.17 0.78 0.47", "O -1.18 -0.91 2.85", "O -2.83 0.05 -1.81", "O 0.16 3.32 0.55"]}, "Bader_charges_and_volumes_in_HSE06": "Hf +2.67 e and 9.1 Å³; the perfect host's Al +2.59 e and 3.1 Å³; the perfect host's La +2.19 e and 16.3 Å³; the perfect host's O -1.59 e and 11.6 Å³", "elastic_dipole_eV": {"HSE06": [10.8, 19.6, 23.4, 0.0, 0.8, 7.2], "DD-r²SCAN": [12.2, 21.0, 24.3, -0.1, 1.2, 7.1], "HSEsol": [11.2, 20.7, 24.2, 0.2, 0.7, 7.8]}, "relaxation_volume_Å3": {"HSE06": 14.3, "DD-r²SCAN": 14.4, "HSEsol": 14.1}, "relaxation_volume_with_the_Fermi_level_at_the_conduction_band_Å3": {"HSE06": 15.7, "DD-r²SCAN": 15.8, "HSEsol": 15.8}, "slopes_of_the_formation_energy": {"meV_per_%_of_biaxial_strain": {"(0 0 1)": {"HSE06": -199, "DD-r²SCAN": -225, "HSEsol": -207}}, "meV_per_%_of_strain_under_uniaxial_stress": {"[1 0 0]": {"HSE06": 25, "DD-r²SCAN": 14, "HSEsol": 41}, "[1 1 0]": {"HSE06": -171, "DD-r²SCAN": -174, "HSEsol": -184}, "[0 1 0]": {"HSE06": 14, "DD-r²SCAN": 1, "HSEsol": 29}}}}, {"charge": -2, "net_spin_μB": 0, "structure_in_HSE06": {"point_group_within_0.1_Å": "1", "in_words": "One Hf has 6 O at 1.96 to 2.07 Å, and lies on a site of Al, which in the perfect crystal has 6 neighbours at a mean 1.90 Å. A site of La, which in the perfect crystal has 12 neighbours at a mean 2.68 Å, is empty, with 12 O at 2.61 to 2.98 Å from its middle.", "nearest_atoms_Å": ["Hf 1.30 -0.75 -0.53", "O -0.09 -1.56 0.60", "O 0.16 0.23 -1.83", "O 1.68 0.84 0.61", "O 1.12 -2.40 -1.74", "O 2.68 -1.83 0.55", "O 2.93 -0.21 -1.68", "O -3.96 0.74 0.53", "O 0.05 3.06 0.51", "O -2.62 1.68 2.80", "O 0.18 1.42 2.81", "O -2.61 -0.20 -1.75", "O -1.48 -0.88 2.83", "O -1.48 2.40 -1.78", "O -2.74 3.25 0.53", "O -2.78 -1.79 0.55"]}, "Bader_charges_and_volumes_in_HSE06": "Hf +2.66 e and 9.1 Å³", "elastic_dipole_eV": {"HSE06": [14.7, 17.0, 20.5, -1.4, 1.0, 3.0], "DD-r²SCAN": [15.3, 18.2, 21.3, -1.4, 1.2, 3.1], "r²SCAN": [14.1, 16.6, 19.6, -1.3, 1.1, 2.8], "HSEsol": [14.9, 18.4, 21.3, -1.2, 1.0, 3.4]}, "relaxation_volume_Å3": {"HSE06": 13.9, "DD-r²SCAN": 13.8, "r²SCAN": 13.3, "HSEsol": 13.7}, "relaxation_volume_with_the_Fermi_level_at_the_conduction_band_Å3": {"HSE06": 16.8, "DD-r²SCAN": 16.5, "r²SCAN": 15.2, "HSEsol": 17.3}, "slopes_of_the_formation_energy": {"meV_per_%_of_biaxial_strain": {"(0 0 1)": {"HSE06": -224, "DD-r²SCAN": -241, "r²SCAN": -220, "HSEsol": -234}}, "meV_per_%_of_strain_under_uniaxial_stress": {"[1 0 0]": {"HSE06": -41, "DD-r²SCAN": -43, "r²SCAN": -38, "HSEsol": -23}, "[1 1 0]": {"HSE06": -88, "DD-r²SCAN": -98, "r²SCAN": -87, "HSEsol": -95}, "[0 1 0]": {"HSE06": -19, "DD-r²SCAN": -28, "r²SCAN": -24, "HSEsol": -10}}}}], "levels": [{"transition": "(-1/-2)", "above_the_valence_band_eV": {"HSE06": 0.71, "DD-r²SCAN": 1.17, "HSEsol": 0.63}, "growth_of_its_distance_from_the_valence_band_meV_per_GPa": {"HSE06": -2, "DD-r²SCAN": -4, "HSEsol": -2}, "growth_of_its_distance_from_the_conduction_band_meV_per_GPa": {"HSE06": -7, "DD-r²SCAN": -4, "HSEsol": -9}}], "agreement_of_the_methods": "Each of the defect's volumes and slopes has 3 to 4 methods. Of the 14 that aren't close to zero, they agree on every sign, and their range is a median 12% of the largest size.", "series_in_HSE06": {"hydrostatic_pressure": {"volume_change_%": [-1.5, 0.0, 1.5], "pressure_GPa": [3.1, 0.0, -2.89], "band_gap_eV": [5.426, 5.456, 5.486], "charge_-1": {"change_in_formation_energy_meV": [271, 0, -263], "mean_distance_from_Hf_to_its_6_nearest_O_Å": [2.012, 2.021, 2.031], "mean_distance_from_an_empty_site_of_La_to_its_neighbours_Å": [2.772, 2.789, 2.806]}, "charge_-2": {"change_in_formation_energy_meV": [263, 0, -254], "mean_distance_from_Hf_to_its_6_nearest_O_Å": [2.011, 2.02, 2.03], "mean_distance_from_an_empty_site_of_La_to_its_neighbours_Å": [2.786, 2.803, 2.82]}, "(-1/-2)_above_the_valence_band_eV": [0.699, 0.707, 0.716]}, "biaxial_strain_on_(0 0 1)": {"strain_%": [-2.0, -1.0, 0.0, 1.0, 2.0], "stress_GPa": [-9.81, -4.72, 0.0, 4.4, 8.5], "volume_change_per_unit_strain": 1.55, "band_gap_eV": [5.244, 5.36, 5.456, 5.516, 5.526], "rise_of_the_valence_top_beyond_its_mean_slope_meV": [13, 3, 0, 23, 87], "charge_-1": {"change_in_formation_energy_meV": [null, 129, 0, -250, -559], "mean_distance_from_Hf_to_its_6_nearest_O_Å": [null, 2.013, 2.021, 2.031, 2.041], "mean_distance_from_an_empty_site_of_La_to_its_neighbours_Å": [null, 2.772, 2.789, 2.806, 2.823]}, "charge_-2": {"change_in_formation_energy_meV": [null, null, 0, -272, -627], "mean_distance_from_Hf_to_its_6_nearest_O_Å": [null, null, 2.02, 2.03, 2.04], "mean_distance_from_an_empty_site_of_La_to_its_neighbours_Å": [null, null, 2.803, 2.82, 2.837]}, "(-1/-2)_above_the_valence_band_eV": [null, null, 0.707, 0.685, 0.639]}, "uniaxial_stress_along_[1 0 0]_unless_another_is_named": {"strain_%": [-1.0, 0.0, 1.0], "stress_GPa": [-2.82, 0.0, 3.0], "volume_change_per_unit_strain": 0.34, "band_gap_eV": [4.99, 5.456, 5.163], "rise_of_the_valence_top_beyond_its_mean_slope_meV": [78, 0, 32], "charge_-1": {"direction": ["[1 0 0]", null, "[1 1 0]"], "change_in_formation_energy_meV": [-68, 0, -153], "mean_distance_from_Hf_to_its_6_nearest_O_Å": [2.021, 2.021, 2.025], "mean_distance_from_an_empty_site_of_La_to_its_neighbours_Å": [2.786, 2.789, 2.794]}, "charge_-2": {"direction": ["[0 1 0]", null, "[1 1 0]"], "change_in_formation_energy_meV": [-140, 0, -158], "mean_distance_from_Hf_to_its_6_nearest_O_Å": [2.02, 2.02, 2.024], "mean_distance_from_an_empty_site_of_La_to_its_neighbours_Å": [2.802, 2.803, 2.809]}, "(-1/-2)_above_the_valence_band_eV": [0.636, 0.707, 0.702]}}, "run_times": ["HSE06 relaxation and search for lower states of the perfect supercell, in the DFT code (160 atoms): 37 s on one H200.", "HSE06 relaxation and search for lower states, in the DFT code, 3 runs (159 atoms): 32 to 74 s each on one H100.", "HSE06 relaxations and searches for lower states under strain of the perfect supercell, in the DFT code, 5 runs (160 atoms): 50 to 96 s each on one H200.", "HSE06 relaxations and searches for lower states under strain, in the DFT code, 2 runs (159 atoms): 233 to 308 s each on one H100.", "DD-r²SCAN relaxation and search for lower states of the perfect supercell, in the DFT code (160 atoms): 49 s on one H200.", "DD-r²SCAN relaxation and search for lower states, in the DFT code, 2 runs (159 atoms): 50 to 78 s each on one H100.", "r²SCAN relaxation and search for lower states of the perfect supercell, in the DFT code (160 atoms): 339 s on 8 vCPUs (AMD EPYC).", "r²SCAN relaxation and search for lower states, in the DFT code, 2 runs (159 atoms): 295 to 622 s each on 8 vCPUs (AMD EPYC 9755).", "HSEsol relaxation and search for lower states of the perfect supercell, in the DFT code (160 atoms): 37 s on one H200.", "HSEsol relaxation and search for lower states, in the DFT code, 2 runs (159 atoms): 51 to 59 s each on one H100."]}